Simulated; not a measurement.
{"formula": "CsBeVO4", "space_group": "Pnma", "property": "band gap", "method": {"name": "HSE06, without phonons or spin–orbit coupling, but for the values that name the coupling", "program": "dft"}, "structure": {"cell": {"a": 8.648, "b": 5.426, "c": 9.451}, "sites": [["Cs", "4c", 0.0119, 0.25, 0.2065], ["Be", "4c", 0.3095, 0.25, 0.9116], ["V", "4c", 0.1926, 0.25, 0.5766], ["O", "4c", 0.2629, 0.25, 0.7451], ["O", "4c", 0.4981, 0.25, 0.921], ["O", "8d", 0.2406, 0.0058, 0.989]], "relaxed_in": "r²SCAN", "starting_structure": "a guess, made by putting other elements into another crystal's structure, and relaxing or resizing it with learned potentials"}, "values": {"band_gap_eV": 4.84, "gap_type": "direct", "valence_top_at": "Γ", "conduction_bottom_at": "Γ", "least_direct_gap_eV": 4.84, "band_gap_with_spin_orbit_eV": 4.84}, "ground_state": {"method": "r²SCAN", "program": "dft", "energy_above_hull_meV_per_atom": 0, "band_gap_eV": 3.66, "magnetic_order": "none"}, "notes_on_the_results": {"notes": ["Spin–orbit coupling doesn't change the gap in r²SCAN on this structure, and so is taken not to change HSE06's.", "The remaining notes are on the crystal's structure and ground state.", "The crystal's relaxation began in space group Pna2_1 with 28 atoms in the primitive cell, and ended within 0.03 Å of the higher symmetry of space group Pnma."], "on_the_method": {"known_error": "In our tests on 35 oxides of early transition metals to which it gave over 4 eV, HSE06's gap was always wider than the measured one, mostly an edge of absorption, by 1.0 eV on average."}}, "run_times": {"this_property": ["HSE06 single point with band energies (28 atoms, 18 k-points, bands at 6 k-points): 21 s on 16 vCPUs (AMD EPYC).", "r²SCAN+SOC single point with band energies (28 atoms, 24 k-points, with a search for the band edges over many further k-points): 29 s on 16 vCPUs (Intel Xeon).", "Together these used 13 vCPU-minutes.", "Of these, the runs added for a study of the band edges with spin–orbit coupling (methods run: r²SCAN+SOC) used 7.7 vCPU-minutes.", "A calculation may also rest on runs that weren't added for it."]}}